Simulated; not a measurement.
{"formula": "RaLaF5", "space_group": "C2/c", "property": "effective masses", "method": {"name": "r²SCAN without spin–orbit coupling or phonons, as the bare bands' conductivity masses, averaged over each edge's carriers at 300 K", "program": "The DFT code and BoltzTraP2 26.3.1"}, "notes": ["A carrier's mass is the harmonic mean over directions.", "The distance to the next band is the least at one k-point, among the states within 0.1 eV of the edge.", "A density-of-states mass gives the effective density of states at 300 K, and can lie under the conductivity mass where a band isn't parabolic.", "Spin–orbit coupling on its heavy atoms can change the masses markedly.", "Values are capped at 50 mₑ. A heavier mass is only rough, and the interpolation's noise can make it far too light.", "Coordinates of k are in the reciprocal axes of the conventional cell.", "The remaining notes are on the crystal's structure and ground state.", "Nearly all the compounds of Ra from which the hull is built are copies of like elements' compounds, so a missing competing phase is likelier than usual.", "The gap of a halide in r²SCAN is typically 25 to 35% too narrow, by our tests.", "With spin–orbit coupling a gap in r²SCAN is usually too narrow, so it needn't be nearer the real one than the gap without."], "caution": "Some of these results are doubtful; see the notes after them.", "values": {"electron_mass_mₑ": 45, "electron_masses_by_direction_mₑ": {"at 2° from c": 18, "at 2° from the normal to the bc plane": "over 50", "along b": "over 50"}, "electron_density_of_states_mass_mₑ": 31, "effective_density_of_conduction_states_at_300_K_per_cm3": 4.3e+21, "conduction_bottom_at": "zone-boundary point k = (0.5, 0.5, 0)", "distance_to_the_next_conduction_band_eV": 0.0, "hole_mass_mₑ": 6.5, "hole_masses_by_direction_mₑ": {"at 21° from the normal to the bc plane": 3.1, "at 15° from [10−1]": 9.5, "along b": 28}, "hole_density_of_states_mass_mₑ": 8.1, "effective_density_of_valence_states_at_300_K_per_cm3": 5.8e+20, "valence_top_at": "zone-boundary point k = (0, 1, 0)", "distance_to_the_next_valence_band_eV": 0.0}, "structure": {"cell": {"a": 4.602, "b": 17.012, "c": 6.199, "beta": 92.52}, "sites": [["Ra", "4e", 0, 0.1755, 0.25], ["La", "4e", 0, 0.4252, 0.25], ["F", "4e", 0, 0.8773, 0.25], ["F", "8f", 0.0105, 0.3132, 0.0063], ["F", "8f", 0.2286, 0.4622, 0.5974]], "relaxed_in": "r²SCAN", "starting_structure": "a guess, made by putting other elements into another crystal's structure, with its cell estimated from like compounds, by learned potentials and a fit to DFT's volumes"}, "ground_state": {"method": "r²SCAN", "program": "dft", "energy_above_hull_meV_per_atom": 4, "magnetic_order": "none"}, "notes_on_the_results": {"notes": ["Electrons, whose edge lies at the zone-boundary point k = (0.5, 0.5, 0): 17.8 mₑ at 2° from c, 130 at 2° from the normal to the bc plane and 360 along b, with a harmonic mean of 45.0. Their density-of-states mass, with all bands and valleys, is 30.9 mₑ. At the edge's own wavevector, the next band lies 0.07 eV higher. Among the states within 0.1 eV of the edge, that vertical distance falls to zero.", "HSE06 puts the conduction bottom at Γ, so the electrons' masses may differ from these.", "With spin–orbit coupling the valence top is at Γ, so the holes' masses may differ from these."], "on_the_method": {"known_error": "We have no test on bands as narrow as its electrons' and holes', whose masses depend strongly on the functional, and whose real carriers often hop as small polarons."}}, "run_times": {"this_property": ["r²SCAN single point with band energies, 5 runs (14 atoms, 40 k-points): from 15 s (bands at 74 k-points) to 45 s (bands at 320 k-points) on 16 vCPUs, summing to 2.2 min.", "r²SCAN single point with band energies (14 atoms, 40 k-points, bands at 1 k-point): 14 s on 4 vCPUs (Intel Xeon).", "BoltzTraP2, band interpolation and Boltzmann transport (14 atoms, 25 bands, 466 irreducible k-points): 10 s on 4 vCPUs (AMD EPYC).", "Together these used 36 vCPU-minutes."]}}